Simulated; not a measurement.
{"property": "energy of slip along a plane", "host": "Cd", "host_structure": "hcp", "slip": "slip by 1/3[-1 2 -1 0] on (1 0 -1 0)", "series": ["The slip by 1/3[-1 2 -1 0] on (1 0 -1 0) in hcp crystals", "Slip in hcp Cd"], "definition": "It's the generalised stacking-fault energy: the excess over the perfect crystal, for each unit of area, as the crystal above a plane slips on that below. Its highest value is the unstable fault energy, and isn't a dislocation's Peierls barrier. On the straight path the atoms and the cell relax only along the normal. Its second half mirrors its first. On the free path they also relax sideways, at right angles to the vector. No atom relaxes along the vector, and the plane keeps its smallest cell, so a lower route may exist.", "method": "r²SCAN, with plane waves and PAW, in a leaning periodic cell of 18 atoms with no vacuum, and one slip plane in its 23 Å. The learned potential PET-MAD mapped 121 shifts, up to 1.0 Å to either side of the straight path. Its lowest route gave the free path's starts. The plane waves faded out smoothly about a cutoff of 390 eV, with Gaussian smearing of 0.2 eV, and energies are taken to zero width. It was relaxed on 16×8×2 k-points, and its energy is on 29×15×4. The DFT code's search for lower electronic states ran on each final structure, and included magnetic ones. PBEsol, RPBE and LDA repeated the highest points as single points on r²SCAN's structures, at 300, 300 and 300 eV. The structures were scaled by 0.988 for PBEsol, 1.035 for RPBE and 0.973 for LDA, which brings the pure host to that functional's own volume. There is no spin–orbit coupling, and no vibration or temperature. Neighbours are listed out to 3.61 Å, or to 1.22 times the nearest one's distance if that is more.", "known_errors": "The energy of slip hasn't been checked against measurements. Cells half as long again moved six curves' tops by 0.3% on average. A search on a wider grid, with about four times the points, found no lower unbroken path for any of 20 curves drawn at random.", "geometry_r2SCAN": {"vector_in_the_printed_cells_ang": [-2.962, 0.0, 0.0], "its_length_ang": 2.962, "gap_between_the_atomic_planes_ang": 1.71}, "straight_path": {"highest_energy_mJ_per_m2": {"r2SCAN": 379, "PBEsol": 387, "RPBE": 193, "LDA": 430}, "agreement": "The methods agree on the sign. They span 237, or 68% of their mean size.", "its_share_of_the_vector": 0.5, "steepest_slope_r2SCAN_GPa": 4.2, "curve_r2SCAN": {"share_of_the_vector": [0.1, 0.2, 0.3, 0.4, 0.5], "energy_mJ_per_m2": [52.1, 169, 284, 356, 379], "restoring_stress_GPa": [3.17, 4.08, 3.15, 1.58, 0.0], "expansion_along_the_normal_ang": [0.05, 0.14, 0.22, 0.27, 0.28], "shortest_distance_across_the_plane_ang": ["Cd–Cd 2.86", "Cd–Cd 2.83", "Cd–Cd 2.83", "Cd–Cd 2.83", "Cd–Cd 2.83"]}, "at_the_highest_point_r2SCAN": {"on_the_coarser_mesh_mJ_per_m2": 369, "nearest_inequivalent_atoms": [{"element": "Cd", "height_ang": -4.45, "neighbours_ang": "4 Cd at 2.948, 2 Cd at 2.962, 2 Cd at 3.355, 4 Cd at 3.389", "bader_charge_e": -0.01}, {"element": "Cd", "height_ang": -3.53, "neighbours_ang": "2 Cd at 2.962, 2 Cd at 2.982, 2 Cd at 2.991, 2 Cd at 3.336, 4 Cd at 3.389", "bader_charge_e": 0.01}, {"element": "Cd", "height_ang": -1.9, "neighbours_ang": "1 Cd at 2.830, 2 Cd at 2.949, 2 Cd at 2.962, 2 Cd at 3.336, 4 Cd at 3.402", "bader_charge_e": -0.04}, {"element": "Cd", "height_ang": -0.93, "neighbours_ang": "1 Cd at 2.830, 2 Cd at 2.962, 2 Cd at 2.991, 4 Cd at 3.402", "bader_charge_e": 0.03}], "cell_ang": [[2.962, 0.0, 0.0], [0.0, 5.816, 0.0], [0.0, 0.0, 23.368]], "atoms_ang": ["Cd 0.000 4.362 0.740", "Cd 1.481 1.454 1.600", "Cd 1.481 4.362 3.296", "Cd 0.000 1.454 4.171", "Cd 0.000 4.362 5.844", "Cd 1.481 1.454 6.759", "Cd 1.481 4.362 8.395", "Cd 0.000 1.454 9.358", "Cd 1.481 4.362 11.225", "Cd 0.000 1.454 12.188", "Cd 0.000 4.362 13.823", "Cd 1.481 1.454 14.738", "Cd 1.481 4.362 16.411", "Cd 0.000 1.454 17.287", "Cd 0.000 4.362 18.983", "Cd 1.481 1.454 19.843", "Cd 1.481 4.362 21.546", "Cd 0.000 1.454 22.404"]}}, "free_path": "It leapt 1.5 Å sideways between two points, past a ridge that wasn't calculated, so it gives no barrier.", "perfect_crystal_r2SCAN": {"space_group": "P6_3/mmc (194)", "unstrained_cell_to_which_the_indices_refer": {"a_ang": 2.962, "b_ang": 2.962, "c_ang": 5.816, "alpha": 90.0, "beta": 90.0, "gamma": 120.0}, "bulk_modulus_at_fixed_shape_and_sites_GPa": 57, "atoms": [{"element": "Cd", "neighbours_ang": "6 Cd at 2.962, 6 Cd at 3.373", "bader_charge_e": 0.0}]}, "run_times": ["r²SCAN relaxation of the perfect crystal, in the DFT code (2 atoms): 18 s on 8 vCPUs (AMD EPYC).", "a search of paths of slip on the learned potential PET-MAD (10 atoms): 16 s on 16 vCPUs (AMD EPYC).", "r²SCAN single points of the perfect crystal, in the DFT code (18 atoms): 243 s on 8 vCPUs (AMD EPYC).", "r²SCAN relaxations and single points along a slip, in the DFT code, 2 runs (18 atoms): 387 to 1,608 s each on 16 vCPUs (AMD EPYC, Intel Xeon).", "r²SCAN relaxations and single points along a slip, in the DFT code, in which at least one calculation stopped for want of memory, 2 runs (18 atoms): 622 to 13,828 s each on 16 vCPUs (AMD EPYC, Intel Xeon 6975P-C).", "PBEsol search for the perfect crystal's volume, in the DFT code (2 atoms): 16 s on 8 vCPUs (Intel Xeon).", "PBEsol single points on r²SCAN's structures, in the DFT code (18 atoms): 183 s on 32 vCPUs (AMD EPYC).", "RPBE search for the perfect crystal's volume, in the DFT code (2 atoms): 25 s on 8 vCPUs (Intel Xeon).", "RPBE single points on r²SCAN's structures, in the DFT code (18 atoms): 411 s on 32 vCPUs (AMD EPYC 9755).", "LDA search for the perfect crystal's volume, in the DFT code (2 atoms): 17 s on 8 vCPUs (Intel Xeon).", "LDA single points on r²SCAN's structures, in the DFT code (18 atoms): 328 s on 32 vCPUs (AMD EPYC 9755)."]}